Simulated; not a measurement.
{"formula": "LiNb2Po4OCl10", "space_group": "P1", "property": "magnetic ground state among collinear orders", "method": {"name": "r²SCAN+rVV10", "program": "dft", "known_error": "On oxides and halides that come out as metals without a U in our tests, it told rightly whether a magnet has a net moment or is an antiferromagnet in 25 of 44, and gave moments to 32 of 38 that have no magnetic order."}, "notes": ["The moments are spins alone, and a site's is that within a sphere whose radius is about 0.4 of its atom's shortest bond.", "A label such as Nb2 counts that element's sites, in the structure's order.", "The values with spin–orbit coupling rest on a further run, with no atom moved and the spins started along c. All the others leave it out.", "Nearly all the compounds of Po from which the hull is built are copies of like elements' compounds, so a missing competing phase is likelier than usual.", "The ground state's band edges weren't searched for again with spin–orbit coupling, so its gap with that may be too wide. The ground state's two gaps alone don't show whether spin–orbit coupling has inverted the bands.", "Without a U, r²SCAN+rVV10 can turn an insulating oxide or halide with moments into a metal.", "r²SCAN+rVV10 can give a metal moments that are too large, or that the real one lacks, and can choose the wrong order."], "caution": "Some of these results are doubtful; see the notes after them.", "structure": {"cell": {"a": 6.586, "b": 8.81, "c": 9.04, "alpha": 81.95, "beta": 86.41, "gamma": 72.9}, "sites": [["Li", "1a", -0.002, 0.0028, -0.0076], ["Nb", "1a", 0.5294, 0.7274, 0.8633], ["Nb", "1a", 0.5107, 0.0203, 0.1362], ["Po", "1a", 0.1159, 0.5795, 0.4761], ["Po", "1a", 0.2303, 0.2777, 0.6652], ["Po", "1a", 0.8156, 0.4779, 0.3235], ["Po", "1a", 0.9277, 0.1766, 0.5138], ["O", "1a", 0.508, 0.8789, 0.9952], ["Cl", "1a", 0.1566, 0.8847, 0.7836], ["Cl", "1a", 0.1592, 0.1833, 0.0677], ["Cl", "1a", 0.3759, 0.5782, 0.0493], ["Cl", "1a", 0.3835, 0.8657, 0.3338], ["Cl", "1a", 0.5101, 0.546, 0.6887], ["Cl", "1a", 0.5303, 0.2094, 0.2995], ["Cl", "1a", 0.6423, 0.8893, 0.6628], ["Cl", "1a", 0.6587, 0.1742, 0.9333], ["Cl", "1a", 0.8738, 0.5837, 0.9234], ["Cl", "1a", 0.8774, 0.8607, 0.2003]], "relaxed_in": "r²SCAN+rVV10", "starting_structure": "a guess, made by putting other elements into another crystal's structure, with its cell estimated from like compounds, by learned potentials and a fit to DFT's volumes"}, "values": {"magnetic_order": "antiferromagnetic", "kind_of_order_is_decided_in_this_method": false, "net_moment_μB_per_formula_unit": 0.0, "site_moments_μB": {"Nb2": [0.26, -0.26]}, "with_spin_orbit": {"sizes_of_spin_moments_μB": {"Nb": {"from": 0.07, "to": 0.3}}}, "without_it_on_the_same_k_points": {"sizes_of_spin_moments_μB": {"Nb": {"from": 0.03, "to": 0.26}}}, "list_of_orders": [{"order": "the ground state's order (spins opposed in all of the Nb2–Nb2 pairs at 6.59 Å, all at 8.80 Å and none at 9.04 Å)", "energy_meV_per_magnetic_atom": -2.5}, {"order": "spins opposed in all of the Nb2–Nb2 pairs at 6.59 Å, all at 8.80 Å and all at 9.04 Å", "energy_meV_per_magnetic_atom": -1.2}, {"order": "spins opposed in none of the Nb2–Nb2 pairs at 6.59 Å, all at 8.80 Å and none at 9.04 Å", "energy_meV_per_magnetic_atom": -0.3}, {"order": "parallel spins", "energy_meV_per_magnetic_atom": 0}]}, "ground_state": {"method": "r²SCAN+rVV10", "program": "dft", "energy_above_hull_meV_per_atom": 35}, "notes_on_the_results": {"notes": ["By their coarse meshes of k-points, the list's energies can be several meV off.", "The magnetic order is undecided, since the lowest states are too close to rank with confidence. One of them has a net moment of 0.9 μB per formula unit, and the values are for another. Spins are opposed in all of the Nb2–Nb2 pairs at 6.59 Å and in all at 8.81 Å. The spins form alternating (110) layers, 5.9 Å apart. With its spins parallel, the net moment is 0.93 μB per formula unit, which counts the spin outside the spheres too.", "This is the lowest state found from nine collinear starts. The list's distances and energies, per magnetic atom, are from rougher runs with fewer k-points, on the structure relaxed from parallel spins. With the two compared states relaxed and with the full k-points, this state lies 2.5 meV per magnetic atom below parallel spins. The list leaves out further states, from +0.1 up. The atoms that count as magnetic here are half of the Nb.", "The ground state's Fermi level lies about 0.2 eV above a gap of about 0.8 eV, with 2 electrons between them for every 36 atoms."]}}